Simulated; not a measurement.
{"series": "Thermal ALD from WOCl4 and Si2H6", "what_changes": "the film or its face", "about": "These values are gathered from the members' own records, and the series may have further members that aren't given here. A pair of members is compared in the methods that have both. The methods disagree on it if two put it in opposite orders, each by more than any stated margin, and it's otherwise too close to tell if one is within that margin. Signs are counted likewise. A percentage is null where the mean size is within the margin. Agreement between methods doesn't show that they're right.", "quantities": [{"quantity": "the lowest temperature at which the film grows, limited or not, in K", "methods_and_checks": ["Our own mean-field simulations of thermal ALD on one face of the film, every 25 °C from 50 to 650 °C, with rate constants from plane-wave DFT: rev-vdW-DF2's structures and vibrations, and each functional's single points. Doses are 10 Pa of the precursor for 2 s and 100 Pa of each co-reactant for 10 s. optB88-vdW is close kin to rev-vdW-DF2, and RPBE has no dispersion, which can give a molecule a false barrier to landing. The model has only the film's own surface and buries free carbon only where a quantity says so, so it can miss the decomposition that ends a real window. It assumes that by-products never return, so that an uphill cycle can run, that a dose of Si or B limits itself, and that just one layer of a compound film can react in a cycle, and mixes freely. It also assumes that H and a co-reactant's own species don't crowd the precursor's, though in DFT's layers they do. Many windows rest on that, so a note gives rev-vdW-DF2's value with shared crowding where it differs. Each cycle has its own list of steps, whose choice can change a carbon-bearing precursor's growth hundreds of times, and decide whether there is any. A full layer can jam, since a step's products need their whole size in it, which can give a false lack of growth. Growth can be very sensitive to those sizes: making one residue 7% smaller cut one cycle's a hundredfold, and giving fragments that differ only in H their own sizes, in place of one, moved some onsets by over 200 K, in several functionals alike. Growth counts as the film's where it's near its composition, the precursor doesn't go on depositing with its residues, and no one foreign solid stays favoured, with over one atom a nm² of its foreign elements on the face, through all the doses (in unlimited growth, the precursor's) of the last cycle, or of most of the last ones where they swing. One usually is after some dose, so a real film may be impure. Growth doesn't count as self-limited where a longer dose of the precursor, or of a co-reactant with Al or Zn, was found to raise the deposit steeply, to several layers. All four functionals put every checked deposition from a halide, a carbonyl or RuO4 too far uphill, by about half of its enthalpy's mean size, so a lack of growth, or etching, may be false even where they agree. This model missed our pass mark against published processes (70% of each outcome right, and temperatures within 50 K, better than guessing their median and 75% in order). So did an earlier version, whose cases guided its changes. It ran at its own doses, on flat faces, and is fitted to no case, but wasn't built blind to any. Growth counted, self-limited or not, at any temperature that the paper tried, unless one foreign solid stayed favoured. The figures are rev-vdW-DF2's. Its new cases are too few for a pass. Of 6 processes that grew the metal, it grew it in 3, but all of those are just old cases with one more dose. In 6 that grew an oxide or a nitride, it grew no metal, but nothing else either. For 7 precursors, its temperatures of decomposition were a mean 219 K from the published ones (42% of the absolute temperature; +162 K with its sign), or 120 K (23%; +40 K) if their carbon can become graphite, against 85 K for guessing their median. Many of the published ones are only upper bounds, and one is disputed. On the old cases, which are no test of the changes, it grew the metal in 19 of the 24 that did (RPBE in 4, and rev-vdW-DF2 in 2 if every adsorbate crowds every other), and wrongly in 3 of the 11 that didn't. It was off by 78 K (16%; +58 K) in 18 lowest reported temperatures of growth, against 47 K for guessing, and by 267 K (50%; +255 K) in 8 of decomposition, or 126 K (24%; +37 K) with graphite, against 86 K. Temperatures outside 50 to 650 °C count as those ends, and without graphite 9 of the 15 precursors didn't decompose below 650 °C. Most of the processes that grew the metal burn the ligands of Ru, Rh or Ir, and none confirms the model's growth from a chloride, or of a silicide or an aluminide. The model also missed our pass mark on published processes for Co, Cu, Ni, Pt, W and four nitrides, with no silicide or aluminide among them. They were listed beforehand, but the model was then changed after runs on closely related cycles, and a few weren't calculated. In rev-vdW-DF2 it grew the metal in 13 of 15 that did (7 if every adsorbate crowds every other, and 4 in RPBE), though two of those were only a Cu precursor's own decomposition. The count stayed at 13 until more of nitrogen's steps were added, which made it 14, but that came after these results had been seen, so the gain is no test. It grew the metal in just 2 of 12 more that had been set aside as poorer tests. It grew a conducting nitride in 2 of 10 that did, and only from 450 °C. Of 28 that gave an oxide, another nitride or nothing, it wrongly grew the conductor in 11 (4 with that crowding), and nothing in 14. With O₂ or O₃ as the only co-reactant, all 12 processes of Co, Cu, Ni and W really gave oxides, but it gave the metal in 7. It was off by a mean 122 K (23% of the absolute temperature; +89 K with its sign) in 11 lowest reported temperatures of growth, most of all on the nitrides, against 79 K for guessing their median. In 11 temperatures of decomposition, many only bounds and none on Cu or Ni, it was off by 264 K (51%; +264 K), or 135 K (26%; +84 K) with graphite, against 66 K. Those figures count as 650 °C the 2 that didn't grow below that, and the 7 that didn't decompose (1 with graphite)."], "members": [{"member": "W(110)", "note": "None up to 923 K in r²SCAN+rVV10. With shared crowding, 848 K. At 350 °C rev-vdW-DF2 favours solid WCl3 after WOCl4, by 0.09 eV an atom; and WSi2 after Si2H6, by 0.56 eV an atom. The model keeps such atoms on top, for another dose to remove, so a real film may be less pure, or that solid. SiO or WCl4 or WOCl3 leaves as fast as its vapour pressure in the model allows at 125 to 150 and 550 to 650 °C in rev-vdW-DF2; 75 °C in r²SCAN+rVV10; 175 to 200 and 550 to 650 °C in optB88-vdW; 425 to 450 °C in RPBE. That rate is an upper bound, and the pressure can be several powers of ten off, so any etching, onset or end of growth there is unsure. ", "rev-vdW-DF2": 398.0, "optB88-vdW": 398.0, "RPBE": 623.0}, {"member": "tetragonal WSi₂(112)", "note": "None up to 923 K in rev-vdW-DF2, r²SCAN+rVV10 and optB88-vdW. The cycles already deposit from 848 K in rev-vdW-DF2 (solid SiO2), 848 K in optB88-vdW (solid SiO2) and 698 K in RPBE (solid SiO2), and only the favouring of that solid keeps this from counting. How much of it would form wasn't calculated. SiO or WOCl3 leaves as fast as its vapour pressure in the model allows at 550 to 625 °C in rev-vdW-DF2; 150 to 175 and 550 to 650 °C in optB88-vdW; 425 to 475 °C in RPBE. That rate is an upper bound, and the pressure can be several powers of ten off, so any etching, onset or end of growth there is unsure. Near or below the simulated amounts of O* and Si*, DFT's layers rebuild the face or react, so their saturation is unsure, and a real face may go on reacting.", "RPBE": 873.0}]}, {"quantity": "the width of the film's window of self-limited growth up to 400 °C, in K (25 for each temperature in it)", "methods_and_checks": ["Our own mean-field simulations of thermal ALD on one face of the film, every 25 °C from 50 to 650 °C, with rate constants from plane-wave DFT: rev-vdW-DF2's structures and vibrations, and each functional's single points. Doses are 10 Pa of the precursor for 2 s and 100 Pa of each co-reactant for 10 s. optB88-vdW is close kin to rev-vdW-DF2, and RPBE has no dispersion, which can give a molecule a false barrier to landing. The model has only the film's own surface and buries free carbon only where a quantity says so, so it can miss the decomposition that ends a real window. It assumes that by-products never return, so that an uphill cycle can run, that a dose of Si or B limits itself, and that just one layer of a compound film can react in a cycle, and mixes freely. It also assumes that H and a co-reactant's own species don't crowd the precursor's, though in DFT's layers they do. Many windows rest on that, so a note gives rev-vdW-DF2's value with shared crowding where it differs. Each cycle has its own list of steps, whose choice can change a carbon-bearing precursor's growth hundreds of times, and decide whether there is any. A full layer can jam, since a step's products need their whole size in it, which can give a false lack of growth. Growth can be very sensitive to those sizes: making one residue 7% smaller cut one cycle's a hundredfold, and giving fragments that differ only in H their own sizes, in place of one, moved some onsets by over 200 K, in several functionals alike. Growth counts as the film's where it's near its composition, the precursor doesn't go on depositing with its residues, and no one foreign solid stays favoured, with over one atom a nm² of its foreign elements on the face, through all the doses (in unlimited growth, the precursor's) of the last cycle, or of most of the last ones where they swing. One usually is after some dose, so a real film may be impure. Growth doesn't count as self-limited where a longer dose of the precursor, or of a co-reactant with Al or Zn, was found to raise the deposit steeply, to several layers. All four functionals put every checked deposition from a halide, a carbonyl or RuO4 too far uphill, by about half of its enthalpy's mean size, so a lack of growth, or etching, may be false even where they agree. This model missed our pass mark against published processes (70% of each outcome right, and temperatures within 50 K, better than guessing their median and 75% in order). So did an earlier version, whose cases guided its changes. It ran at its own doses, on flat faces, and is fitted to no case, but wasn't built blind to any. Growth counted, self-limited or not, at any temperature that the paper tried, unless one foreign solid stayed favoured. The figures are rev-vdW-DF2's. Its new cases are too few for a pass. Of 6 processes that grew the metal, it grew it in 3, but all of those are just old cases with one more dose. In 6 that grew an oxide or a nitride, it grew no metal, but nothing else either. For 7 precursors, its temperatures of decomposition were a mean 219 K from the published ones (42% of the absolute temperature; +162 K with its sign), or 120 K (23%; +40 K) if their carbon can become graphite, against 85 K for guessing their median. Many of the published ones are only upper bounds, and one is disputed. On the old cases, which are no test of the changes, it grew the metal in 19 of the 24 that did (RPBE in 4, and rev-vdW-DF2 in 2 if every adsorbate crowds every other), and wrongly in 3 of the 11 that didn't. It was off by 78 K (16%; +58 K) in 18 lowest reported temperatures of growth, against 47 K for guessing, and by 267 K (50%; +255 K) in 8 of decomposition, or 126 K (24%; +37 K) with graphite, against 86 K. Temperatures outside 50 to 650 °C count as those ends, and without graphite 9 of the 15 precursors didn't decompose below 650 °C. Most of the processes that grew the metal burn the ligands of Ru, Rh or Ir, and none confirms the model's growth from a chloride, or of a silicide or an aluminide. The model also missed our pass mark on published processes for Co, Cu, Ni, Pt, W and four nitrides, with no silicide or aluminide among them. They were listed beforehand, but the model was then changed after runs on closely related cycles, and a few weren't calculated. In rev-vdW-DF2 it grew the metal in 13 of 15 that did (7 if every adsorbate crowds every other, and 4 in RPBE), though two of those were only a Cu precursor's own decomposition. The count stayed at 13 until more of nitrogen's steps were added, which made it 14, but that came after these results had been seen, so the gain is no test. It grew the metal in just 2 of 12 more that had been set aside as poorer tests. It grew a conducting nitride in 2 of 10 that did, and only from 450 °C. Of 28 that gave an oxide, another nitride or nothing, it wrongly grew the conductor in 11 (4 with that crowding), and nothing in 14. With O₂ or O₃ as the only co-reactant, all 12 processes of Co, Cu, Ni and W really gave oxides, but it gave the metal in 7. It was off by a mean 122 K (23% of the absolute temperature; +89 K with its sign) in 11 lowest reported temperatures of growth, most of all on the nitrides, against 79 K for guessing their median. In 11 temperatures of decomposition, many only bounds and none on Cu or Ni, it was off by 264 K (51%; +264 K), or 135 K (26%; +84 K) with graphite, against 66 K. Those figures count as 650 °C the 2 that didn't grow below that, and the 7 that didn't decompose (1 with graphite)."], "members": [{"member": "W(110)", "note": "With shared crowding, 0 K. At 350 °C rev-vdW-DF2 favours solid WCl3 after WOCl4, by 0.09 eV an atom; and WSi2 after Si2H6, by 0.56 eV an atom. The model keeps such atoms on top, for another dose to remove, so a real film may be less pure, or that solid. SiO or WCl4 or WOCl3 leaves as fast as its vapour pressure in the model allows at 125 to 150 and 550 to 650 °C in rev-vdW-DF2; 75 °C in r²SCAN+rVV10; 175 to 200 and 550 to 650 °C in optB88-vdW; 425 to 450 °C in RPBE. That rate is an upper bound, and the pressure can be several powers of ten off, so any etching, onset or end of growth there is unsure. ", "rev-vdW-DF2": 150.0, "r²SCAN+rVV10": 0.0, "optB88-vdW": 250.0, "RPBE": 75.0}, {"member": "tetragonal WSi₂(112)", "note": "SiO or WOCl3 leaves as fast as its vapour pressure in the model allows at 550 to 625 °C in rev-vdW-DF2; 150 to 175 and 550 to 650 °C in optB88-vdW; 425 to 475 °C in RPBE. That rate is an upper bound, and the pressure can be several powers of ten off, so any etching, onset or end of growth there is unsure. Near or below the simulated amounts of O* and Si*, DFT's layers rebuild the face or react, so their saturation is unsure, and a real face may go on reacting.", "rev-vdW-DF2": 0.0, "r²SCAN+rVV10": 0.0, "optB88-vdW": 0.0, "RPBE": 0.0}], "agreement": {"margin": 25.0, "all methods but RPBE": {"on_each_member's_sign": {"agree": 0, "disagree": 0, "too_close_to_tell": 2}, "on_each_pair's_order": {"agree": 0, "disagree": 0, "too_close_to_tell": 1}}, "all methods": {"on_each_member's_sign": {"agree": 0, "disagree": 0, "too_close_to_tell": 2}, "on_each_pair's_order": {"agree": 0, "disagree": 0, "too_close_to_tell": 1}}, "r²SCAN+rVV10 against rev-vdW-DF2": {"on_each_member's_sign": {"agree": 0, "disagree": 0, "too_close_to_tell": 2}, "on_each_pair's_order": {"agree": 0, "disagree": 0, "too_close_to_tell": 1}, "mean_difference": -75.0, "mean_absolute_difference_as_percent_of_the_mean_size": 100.0, "mean_absolute_difference_in_changes_between_members_as_percent_of_their_mean_size": 100.0}, "optB88-vdW against rev-vdW-DF2": {"on_each_member's_sign": {"agree": 1, "disagree": 0, "too_close_to_tell": 1}, "on_each_pair's_order": {"agree": 1, "disagree": 0}, "mean_difference": 50.0, "mean_absolute_difference_as_percent_of_the_mean_size": 66.7, "mean_absolute_difference_in_changes_between_members_as_percent_of_their_mean_size": 66.7}, "RPBE against rev-vdW-DF2": {"on_each_member's_sign": {"agree": 1, "disagree": 0, "too_close_to_tell": 1}, "on_each_pair's_order": {"agree": 1, "disagree": 0}, "mean_difference": -37.5, "mean_absolute_difference_as_percent_of_the_mean_size": 50.0, "mean_absolute_difference_in_changes_between_members_as_percent_of_their_mean_size": 50.0}}}]}